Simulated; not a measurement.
{"formula": "Cs2Ga2P2S9", "space_group": "Pmn2_1", "property": "Bader charges", "method": {"name": "r²SCAN+rVV10, with Bader's analysis of the density", "program": "our DFT code", "known_error": "In our tests on over 100 crystals, our DFT code's and VASP's mean charges of an element differed by 0.01 e in the median, and by about 0.3 e at most, in perchlorates, where our DFT code's match a calculation with all the electrons."}, "notes": ["Sites are numbered by element in the order of the structure's list, and are given only where an element's atoms differ by 0.05 e or more.", "A Bader charge is not an oxidation state: in a salt it's usually smaller, and in an alloy it also counts how the atoms share the space.", "Our own script averages the atoms' charges, and gives any maximum of the density on a bond between two like atoms of a non-metal or metalloid to those atoms.", "The remaining notes are on the crystal's structure and ground state.", "The gap in r²SCAN+rVV10 is typically 20 to 30% too narrow, by our tests."], "structure": {"cell": {"a": 7.128, "b": 12.164, "c": 9.873}, "sites": [["Cs", "2a", 0, 0.0962, 0], ["Cs", "2a", 0, 0.6172, 0.3445], ["Ga", "4b", 0.2403, 0.2977, 0.3042], ["P", "2a", 0, 0.0634, 0.4235], ["P", "2a", 0, 0.3129, 0.6137], ["S", "2a", 0, 0.1375, 0.6186], ["S", "2a", 0, 0.3475, 0.8083], ["S", "2a", 0, 0.3574, 0.1782], ["S", "2a", 0, 0.6512, 0.6971], ["S", "2a", 0, 0.9057, 0.4663], ["S", "4b", 0.2401, 0.1069, 0.321], ["S", "4b", 0.2398, 0.3702, 0.5213]], "relaxed_in": "r²SCAN+rVV10", "starting_structure": "a guess, made by putting other elements into another crystal's structure, and relaxing or resizing it with learned potentials"}, "values": {"mean_charges_e": {"Cs": 0.85, "Ga": 1.3, "P": 1.66, "S": -0.84}, "charges_of_unlike_sites_e": {"S1": -0.61, "S2": -0.94, "S3": -0.95, "S4": -0.93, "S5": -0.97, "S6": -0.81, "S7": -0.79}, "mean_basin_volumes_Å3": {"Cs": 38.1, "Ga": 12.5, "P": 10.2, "S": 32.6}}, "ground_state": {"method": "r²SCAN+rVV10", "program": "our DFT code", "energy_above_hull_meV_per_atom": 0, "magnetic_order": "none"}, "notes_on_the_results": {"notes": ["The basins leave out 3% of the cell, where the density is under 0.001 electrons per bohr³."]}, "run_times": {"this_property": ["Our DFT code, r²SCAN+rVV10 single point with Bader charges (30 atoms, 54 k-points): 72 s on 16 vCPUs (Intel Xeon)."]}}